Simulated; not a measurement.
{"title": "A molecule breaks one of a surface atom's bonds (the etchant: HF; the proton's relay: a group of the surface; the surface: amorphous Si₂N₂O with 1.7 NH₂, 3.4 OH and 3.4 NH per nm²; the site: 2; the bond: to *O (a back bond); the atom's end groups: F₃; the atom's bonds to the solid: 1; the earlier steps: 2 × HF)", "sort": "a molecule breaks one of a surface atom's bonds", "series": [{"series": "A molecule breaks one of a surface atom's bonds (the etchant: HF; the surface: amorphous Si₂N₂O with 1.7 NH₂, 3.4 OH and 3.4 NH per nm²; the site: 2; the bond: to *O (a back bond); the atom's end groups: F₃; the atom's bonds to the solid: 1; the earlier steps: 2 × HF)", "what_changes": "the proton's relay", "here": "a group of the surface"}, {"series": "A molecule breaks one of a surface atom's bonds (the etchant: HF; the proton's relay: a group of the surface; the atom's end groups: F₃; the atom's bonds to the solid: 1; the earlier steps: 2 × HF; the kind of bond: one to the solid)", "what_changes": "the surface and its site", "here": "amorphous Si₂N₂O with 1.7 NH₂, 3.4 OH and 3.4 NH per nm²; site 2; (*O)SiF₃; bond to *O (a back bond)"}, {"series": "A molecule breaks one of a surface atom's bonds (the etchant: HF; the proton's relay: a group of the surface; the surface: amorphous Si₂N₂O with 1.7 NH₂, 3.4 OH and 3.4 NH per nm²; the site: 2; the atom's end groups at first: F; the kind of bond: one to the solid; the earlier steps' gas: HF)", "what_changes": "the number of earlier steps on that atom, and where an atom has unlike bonds the one that breaks", "here": "2, (*O)SiF₃, bond to *O (a back bond)"}], "method": "The structures were to be converged with r²SCAN+rVV10 on a slab, in VASP 6.6.1, after any search for them with a learned potential.", "no_result": "An earlier step's product didn't relax, or didn't hold together, in DFT. ", "run_times": ["r²SCAN+rVV10 relaxation in VASP, with the learned potential PET-MAD choosing the steps (113 atoms): 473 s on 16 vCPUs (AMD EPYC).", "r²SCAN+rVV10 single point in VASP, after a rough start in RPBE, 3 runs (113 to 115 atoms): 223 to 973 s each on 32 vCPUs (AMD EPYC, Intel Xeon).", "search for the lowest product with the learned potential PET-MAD and D3(BJ) (115 atoms): 600 s on 16 vCPUs (AMD EPYC).", "r²SCAN+rVV10 relaxation in VASP, with the learned potential PET-MAD choosing the steps, 2 runs (113 to 115 atoms): 249 to 368 s each on 32 vCPUs (AMD EPYC).", "r²SCAN+rVV10 relaxation of a molecule in VASP, with the learned potential PET-MAD choosing the steps (2 atoms): 112 s on 8 vCPUs (AMD EPYC).", "r²SCAN+rVV10 single point of a molecule in VASP, after a rough start in RPBE (2 atoms): 94 s on 8 vCPUs (AMD EPYC)."]}